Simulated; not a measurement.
{"capacitor": "A film of polar (Pca2₁) Hf₀.₅Zr₀.₅O₂ (001), 8 cation planes thick, at the polar bulk's lattice, between Ti-ended TiN(111) electrodes, polarised upwards, with one O vacancy between cation planes 1 and 2, on a site that is fourfold in the bulk", "model": "It's a periodic stack at 0 K, which starts as one domain with abrupt, coherent interfaces, though the search may move their outermost anions. One slab of the electrode joins the film's top to the next image's bottom, which shorts the capacitor. The cell's area is 79.2 Å², each plane has 6 of the film's cations, and the electrodes are strained onto it. The alloy is one ordered arrangement, with the same composition in every layer, so its gap can differ from a random alloy's. Unless a change is named, the film starts stoichiometric, with each face ending in half of a plane of O, one for each outermost cation. Polarisation is counted from the cubic fluorite's, with every O kept between its two planes of cations.", "method": "Plane-wave PAW DFT in VASP 6.6.1 at 520 eV, with 2 irreducible k-points, Gaussian smearing of 0.15 eV and no spin. For each face the learned potential PET-MAD proposed structures, from a basin-hopping search of the registry and the outermost atoms' places, at one orientation of the electrode. Where it found several low ones, they were ranked by three DFT steps each, in a film of 6 cation planes whose middle was held as in the bulk. The whole stack's atoms and its third cell vector were then relaxed in r²SCAN+rVV10, with PET-MAD proposing the steps. Every other method is a single point on that structure. In that relaxed stack PET-MAD tried 6 anions to take. After three DFT steps its best starts had 0.50 eV, 0.22 eV and 0.00 eV (from the unrelaxed site) over the one that was relaxed in r²SCAN+rVV10, as a neutral cell. The defect repeats every 79 Å² (1.3×10¹⁴ cm⁻²), with its nearest image 5.2 Å away. A defect can trade electrons with the electrodes, and a charged one is then a sheet of charge, which can cost more than a dilute one would. The O goes to O₂ at 0 K, with no zero-point energy or correction of the molecule's binding. Where atoms took each other's sites, the defect is given where it ended. The emptied site is carried with the cation planes beside it. The bands' shifts are those of the electrostatic potential at the cations. A barrier is the distance from the Fermi level to the film's band edge, extrapolated to its outermost cations along the straight line of the electrostatic potential at its middle's atoms, whose slope is the field. In a polar (001) fluorite that line is fitted with a tail from each face, which falls to 31% a plane, so its field is the one that the middle would have without the faces' distortions. r²SCAN+rVV10's edges are those of a crystal that repeats the film's middle, on a Γ-centred mesh and without spin–orbit coupling. A layer's offset is null where it lacks a fifth or more of the bulk's anions.", "known_errors": "These energies have no measured values to be checked against. Faces of nearly the same energy can have very different barriers, and the search can miss a lower one. Between HfO₂, Hf₀.₅Zr₀.₅O₂ and ZrO₂ on one electrode, beyond the usual shift between those films, 30% of the barriers differed by over 0.25 eV (14% of their mean), and the worst by 2.5 eV, which can reverse the change on switching. So such a difference may come from the face that was found, and not from the film or electrode.", "numerical_checks": "The relaxation took 11 DFT points, and left a largest force of 0.031 eV/Å. A single point with spin ended with moments of up to 0.28 µB, on Ti, and an energy 0.106 eV a cell lower.", "the_film's_bulk": {"lattice": "stress-free", "atoms_in_its_cell": 12, "that_cell's_r²SCAN+rVV10_edges_A": [5.245, 5.035, 5.057], "angles_deg": [90.0, 90.0, 90.0], "gaps_eV": {"r²SCAN+rVV10": 4.59, "PBEsol": 4.03, "LDA": 3.97, "RPBE": 4.14, "TASK": 5.33, "HSE06": 5.75}, "the_polar_phase's_r²SCAN+rVV10_polarisation_across_the_film_uC_per_cm2": 54.7, "its_PBEsol_optical_permittivity": 5.22}, "the_electrodes": {"crystal": "rock-salt TiN", "face": "Ti-ended TiN(111)", "r²SCAN+rVV10_bulk_a_b_c_A": [4.222, 4.222, 4.222], "principal_strains_to_fit_the_film_percent": [1.4, 1.2], "atomic_planes": 7, "atoms_in_its_first_plane": {"Ti": 10}}, "energy_to_make_it_eV": {"r²SCAN+rVV10": 6.37, "PBEsol": 5.88, "LDA": 6.37, "RPBE": 5.29, "the_methods_agree_in_sign": "yes", "PBEsol_on_a_finer_k-mesh": 5.88, "r²SCAN+rVV10_with_spin": 6.37}, "without_the_defect": {"outcome": "It stays polar, with 90% of the bulk's polarisation across its middle, though at a face it became distorted.", "r²SCAN+rVV10_barriers_at_the_bottom_and_top_eV": {"for_electrons": [0.93, 0.39], "for_holes": [3.65, 4.19]}, "r²SCAN+rVV10_upward_field_MV_per_cm": -3.1}, "r²SCAN+rVV10_surroundings": {"the_emptied_site": {"height_above_the_bottom_cation_plane_A": 1.25, "its_nearest_atoms_before_A": "Zr 2.12; Zr 2.16; Hf 2.19; Hf 2.23; O 2.50; O 2.55; O 2.63; O 2.65", "and_after_A": "Zr 2.07; Zr 2.12; Hf 2.19; Hf 2.25; O 2.43; O 2.44; O 2.52; O 2.59"}, "electrons_that_the_electrode's_own_atoms_gain_at_the_bottom_and_top_by_Bader": [0.06, -0.01], "cation_planes_from_the_bottom": {"height_A": [0.0, 2.48, 5.01, 7.55, 10.08, 12.62, 15.13, 17.43], "cations'_offset_above_their_layer's_anions_A": [null, 0.25, 0.26, 0.26, 0.26, 0.26, 0.18, null], "that_offset_in_the_bulk_A": [0.29, 0.29, 0.29, 0.29, 0.29, 0.29, 0.29, 0.29], "states_at_the_Fermi_level_per_eV_and_cation": [0.23, 0.022, 0.0027, 0.00041, 0.0013, 0.016, 0.062, 0.32], "cations'_mean_Bader_charge_e": [2.06, 2.59, 2.67, 2.67, 2.67, 2.63, 2.54, 1.96], "that_offset_without_the_defect_A": [null, 0.25, 0.26, 0.26, 0.26, 0.26, 0.18, null], "the_defect's_shift_of_the_bands_against_the_Fermi_level_eV": [0.08, 0.06, 0.01, 0.0, 0.0, -0.01, -0.01, 0.0]}}, "r²SCAN+rVV10_structure": {"formula": "O95Hf24Zr24Ti40N30", "cell_A": [[5.245, 0.0, 0.0], [0.005, 15.105, 0.0], [0.89, -7.674, 29.907]], "only_these_atoms_are_printed": "those within 4.5 Å of the defect", "the_emptied_site_x_y_z_A": [1.5, 8.89, 1.25], "atoms_x_y_z_A": "Ti 0.80 10.55 -2.82; Ti 3.31 9.06 -2.70; Ti 0.75 7.53 -2.68; O 4.31 10.65 -1.64; O 1.67 12.09 -1.64; O 1.50 9.12 -1.34; Zr 2.56 7.55 0.00; Hf 5.23 9.86 0.00; Hf 5.20 4.95 0.01; Zr 2.66 12.51 0.07; O 0.87 6.59 0.75; O 3.52 5.92 0.77; O 3.56 10.94 0.84; O 0.98 11.34 0.90; O 4.18 8.54 1.15; Zr 2.85 4.84 2.44; Hf 0.23 7.50 2.49; Zr 2.83 9.87 2.49; Hf 0.26 12.52 2.51; O 1.95 6.48 3.25; O 4.60 5.84 3.25; O 2.00 11.56 3.29; O 4.62 10.88 3.29; O 1.26 8.89 3.67; O 3.90 8.49 3.73; Zr 2.54 7.48 5.01; Hf 5.15 9.85 5.02"}, "run_times": ["r²SCAN+rVV10 relaxation of the film's bulk crystal in VASP (12 atoms): 974 s on 32 vCPUs (AMD EPYC).", "r²SCAN+rVV10, PBEsol, LDA, RPBE, TASK band edges of the film's bulk crystal in VASP (12 atoms): 110 s on 32 vCPUs (AMD EPYC).", "HSE06 band edges of the film's bulk crystal in VASP (12 atoms): 2,856 s on 32 vCPUs (AMD EPYC).", "r²SCAN+rVV10 Berry phases and PBEsol optical permittivity of the film's bulk crystal in VASP (12 atoms): 1,084 s on 32 vCPUs (AMD EPYC).", "r²SCAN+rVV10 relaxation of an electrode's bulk crystal in VASP (8 atoms): 752 s on 16 vCPUs (AMD EPYC).", "r²SCAN+rVV10 relaxation and single points of a molecule in VASP (2 atoms): 313 s on 16 vCPUs (AMD EPYC).", "search for an interface's structure with the learned potential PET-MAD, 2 runs (142 atoms): 795 to 835 s each on 32 vCPUs (AMD EPYC).", "first relaxation of a capacitor with the learned potential PET-MAD, 8 runs (178 to 214 atoms): 18 to 47 s each on 8 vCPUs (AMD EPYC, Intel Xeon).", "r²SCAN+rVV10 relaxation of a capacitor in VASP, with steps from PET-MAD, 13 runs (178 to 214 atoms): 3,230 to 9,263 s each on 32 vCPUs (AMD EPYC, Intel Xeon).", "search for a defect's site with the learned potential PET-MAD (214 atoms): 150 s on 32 vCPUs (AMD EPYC).", "r²SCAN+rVV10 single point of a capacitor in VASP, with Bader charges by critic2, 2 runs (213 to 214 atoms): 2,143 to 2,504 s each on 32 vCPUs (AMD EPYC).", "PBEsol, LDA, RPBE single points of a capacitor in VASP, 2 runs (213 to 214 atoms): 1,795 to 2,857 s each on 32 vCPUs (Intel Xeon).", "PBEsol single point of a capacitor in VASP, 2 runs (213 to 214 atoms): 2,652 to 3,536 s each on 32 vCPUs (AMD EPYC).", "r²SCAN+rVV10 single point of a capacitor with spin in VASP, 2 runs (213 to 214 atoms): 3,416 to 5,934 s each on 32 vCPUs (AMD EPYC).", "TASK single point of a capacitor in VASP (214 atoms): 1,863 s on 32 vCPUs (AMD EPYC).", "r²SCAN+rVV10 band edges and Berry phase of a crystal that repeats the film's middle in VASP (12 atoms): 80 s on 32 vCPUs (AMD EPYC)."]}